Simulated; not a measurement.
{"formula": "La2RhIr3Si4", "space_group": "P-4m2", "property": "Bader charges", "method": {"name": "r²SCAN, with Bader's analysis of the density", "program": "our DFT code", "known_error": "In our tests on over 100 crystals, our DFT code's and VASP's mean charges of an element differed by 0.01 e in the median, and by about 0.3 e at most, in perchlorates, where our DFT code's match a calculation with all the electrons."}, "notes": ["Sites are numbered by element in the order of the structure's list, and are given only where an element's atoms differ by 0.05 e or more.", "A Bader charge is not an oxidation state: in a salt it's usually smaller, and in an alloy it also counts how the atoms share the space.", "Our own script averages the atoms' charges, and gives any maximum of the density on a bond between two like atoms of a non-metal or metalloid to those atoms.", "Electrons between the atoms, as in an electride, count as an atom's unless the density has a maximum there.", "The values leave out spin–orbit coupling."], "values": {"mean_charges_e": {"La": 1.57, "Rh": -0.87, "Ir": -1.51, "Si": 0.56}, "charges_of_unlike_sites_e": {"Ir1": -1.58, "Ir2": -1.47, "Ir3": -1.47, "Si1": 0.67, "Si2": 0.45}, "mean_basin_volumes_Å3": {"La": 20.0, "Rh": 18.4, "Ir": 21.6, "Si": 13.3}}, "structure": {"cell": {"a": 4.124, "c": 10.381}, "sites": [["La", "2g", 0, 0.5, 0.2504], ["Rh", "1a", 0, 0, 0], ["Ir", "1b", 0.5, 0.5, 0], ["Ir", "1c", 0.5, 0.5, 0.5], ["Ir", "1d", 0, 0, 0.5], ["Si", "2g", 0, 0.5, 0.6204], ["Si", "2g", 0, 0.5, 0.8803]], "relaxed_in": "r²SCAN", "starting_structure": "a guess, made by putting other elements into another crystal's structure, and relaxing or resizing it with learned potentials"}, "ground_state": {"method": "r²SCAN", "program": "our DFT code", "energy_above_hull_meV_per_atom": 0, "magnetic_order": "none"}, "run_times": {"this_property": ["Our DFT code, r²SCAN single point with Bader charges (10 atoms, 486 k-points): 61 s on 4 vCPUs (AMD EPYC)."]}}